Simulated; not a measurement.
{"formula": "ZrAt2", "space_group": "P2_1/m", "property": "Bader charges", "method": {"name": "r²SCAN+rVV10, with Bader's analysis of the density", "program": "our DFT code", "known_error": "In our tests on over 100 crystals, our DFT code's and VASP's mean charges of an element differed by 0.01 e in the median, and by about 0.3 e at most, in perchlorates, where our DFT code's match a calculation with all the electrons."}, "notes": ["A Bader charge is not an oxidation state: in a salt it's usually smaller, and in an alloy it also counts how the atoms share the space.", "Our own script averages the atoms' charges, and gives any maximum of the density on a bond between two like atoms of a non-metal or metalloid to those atoms.", "The values leave out spin–orbit coupling.", "The remaining notes are on the crystal's structure and ground state.", "Nearly all the compounds of At from which the hull is built are copies of like elements' compounds, so a missing competing phase is likelier than usual.", "Spin–orbit coupling, left out unless a result names it, is strong in At. In our r²SCAN tests it raised four astatides' formation energies by 0.2 eV per At atom, lowered KAtF₄'s by as much, and narrowed the astatides' gaps by up to 0.9 eV."], "caution": "The crystal's structure or ground state is in some doubt; see the notes after the results.", "values": {"mean_charges_e": {"Zr": 1.15, "At": -0.58}, "mean_basin_volumes_Å3": {"Zr": 18.5, "At": 42.9}}, "structure": {"cell": {"a": 7.028, "b": 3.847, "c": 15.478, "beta": 94.4}, "sites": [["Zr", "2e", 0.1818, 0.25, 0.497], ["Zr", "2e", 0.6825, 0.25, 0.0034], ["At", "2e", 0.0984, 0.25, 0.1093], ["At", "2e", 0.3933, 0.25, 0.8507], ["At", "2e", 0.5605, 0.25, 0.3906], ["At", "2e", 0.9418, 0.25, 0.6492]], "relaxed_in": "r²SCAN+rVV10", "starting_structure": "a guess, made by putting other elements into another crystal's structure, with its cell estimated from like compounds, by learned potentials and a fit to DFT's volumes"}, "ground_state": {"method": "r²SCAN+rVV10", "program": "our DFT code", "energy_above_hull_meV_per_atom": 0, "magnetic_order": "none"}, "notes_on_the_results": {"notes": ["The remaining notes are on the crystal's structure and ground state.", "In r²SCAN+rVV10, a gap as narrow as this crystal's is often half the real one, or less."]}, "run_times": {"this_property": ["Our DFT code, r²SCAN+rVV10 single point with Bader charges (12 atoms, 96 k-points): 51 s on 16 vCPUs (Intel Xeon)."]}}